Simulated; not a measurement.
{"formula": "Na2Ba4Tc2O11", "space_group": "Amm2", "property": "orbital make-up of the electronic states", "method": {"name": "r²SCAN, with Löwdin's projections of the states", "program": "our DFT code", "known_error": "In our tests on 61 crystals, our DFT code and VASP agreed within 0.05 eV on a centre and 1 point on a share nine times in ten, but another choice of orbitals often changes a share by 10 to 60% of itself, and typically moves a centre by 0.1 eV, or by 0.3 for an early metal's d and 0.7 for a metal's p."}, "notes": ["Our DFT code projects the states on free atoms' orbitals, made orthogonal by Löwdin's method, and our own script averages over energy, so counts and shares are approximate.", "A shell's centre is the mean energy of the middle 80% of its filled states, over all its element's atoms, and its marks are the means around their 10% and 90% points. Its count includes its share of the bonds, so a formally empty shell has one too.", "What a shell has below the lowest energy that is counted, as in the 2s bands of N, O and F, is left out, so its count can be short.", "Energies are from the valence-band top, and states are counted down to −12 eV, or −17 for Ba 5p. A shell may have gaps between its marks, so its centre is a mean and needn't be a level. Weight in a distant band can pull a mark far out, and the centre too.", "The shares of the highest filled and the lowest empty state are means over any states that are degenerate with them. Those within 0.3 eV can differ, since a flatter band nearby can outweigh that state.", "The rest of the states lies in shells that aren't named, such as most elements' outer s, or in no orbital, as between the atoms. Most metals' empty p shells aren't projected on, so their neighbours' counts and shares take in part of that weight.", "The empty d shell of Ba is projected on for the shares, and not for the counts.", "The d shell of Ba is wide enough to take in part of the neighbours' states, so its weight in the filled states can be too high.", "These states are calculated without spin–orbit coupling, which would split Ba 5p.", "The remaining notes are on the crystal's structure and ground state.", "r²SCAN can choose the wrong magnetic order, or give one to a crystal that really has none."], "caution": "The crystal's structure or ground state is in some doubt; see the notes after the results.", "values": {"filled_shells": {"Ba 5p": {"electrons_per_atom": 5.9, "centre_eV": -12.36, "lower_mark_eV": -12.7, "upper_mark_eV": -11.5}, "Tc 4d": {"electrons_per_atom": 4.3, "centre_eV": -5.78, "lower_mark_eV": -6.8, "upper_mark_eV": -1.8}, "O 2p": {"electrons_per_atom": 5.0, "centre_eV": -3.61, "lower_mark_eV": -6.2, "upper_mark_eV": -2.1}}, "shares_within_0.3_eV_of_the_valence_band_top_percent": {"Tc 4d": 50, "O 2p": 42, "Ba 5d": 5, "the rest": 4}, "shares_within_0.3_eV_of_the_conduction_band_bottom_percent": {"Tc 4d": 53, "O 2p": 39, "Ba 5d": 5, "the rest": 3}, "shares_of_the_highest_filled_state_percent": {"O 2p": 51, "Tc 4d": 45, "Ba 5d": 1, "the rest": 3}, "shares_of_the_lowest_empty_state_percent": {"Tc 4d": 54, "O 2p": 35, "Ba 5d": 7, "the rest": 4}, "other_spins_edge_below_the_valence_band_top_eV": 1.68, "other_spins_edge_above_the_conduction_band_bottom_eV": 0.36, "top_and_bottom_have_opposite_spins": false}, "structure": {"cell": {"a": 8.566, "b": 8.13, "c": 8.374}, "sites": [["Na", "2a", 0, 0, 0], ["Na", "2b", 0.5, 0, 0.4747], ["Ba", "8f", 0.2228, 0.2478, 0.2541], ["Tc", "2a", 0, 0, 0.5047], ["Tc", "2b", 0.5, 0, 0.9983], ["O", "2a", 0, 0, 0.2694], ["O", "2a", 0, 0, 0.7326], ["O", "2b", 0.5, 0, 0.2077], ["O", "4c", 0.2311, 0, 0.5074], ["O", "4c", 0.2775, 0, 0.979], ["O", "4d", 0, 0.2277, 0.4979], ["O", "4e", 0.5, 0.1994, 0.8948]], "relaxed_in": "r²SCAN", "starting_structure": "a guess, made by putting other elements into another crystal's structure, and relaxing or resizing it with learned potentials"}, "ground_state": {"method": "r²SCAN", "program": "our DFT code", "energy_above_hull_meV_per_atom": 0, "magnetic_order": "ferromagnetic", "kind_of_order_is_decided_in_this_method": false}, "notes_on_the_results": {"notes": ["The highest energy at which Ba 5p holds most of the states is −11.98 eV, and the next band begins 4.85 eV above that.", "The remaining notes are on the crystal's structure and ground state.", "The magnetic order is undecided, since the lowest states are too close to rank with confidence.", "The gap depends on the order: in r²SCAN and on the same k-points, another state, with opposed spins and no net moment, has a gap that is 0.26 eV wider.", "Without a U, the gap in r²SCAN of a compound with moments on an open d shell can be several times too narrow."]}, "run_times": {"this_property": ["Our DFT code, r²SCAN single point with density of states, 2 runs (19 atoms, 100 k-points, 700-point k-mesh for the density of states, spin-polarised): 3.4 to 4.1 min each on 16 vCPUs (Intel Xeon).", "Of these, the runs added for the analysis of the shells (methods run: r²SCAN) used 65 vCPU-minutes.", "Of these, the runs added for the analysis of the band edges (methods run: r²SCAN) used 54 vCPU-minutes.", "A calculation may also rest on runs that weren't added for it."]}}